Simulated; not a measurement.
{"series": "Adsorption of Si2H6 on the hydroxylated (100) faces of Si and Ge", "what_changes": "the share of Ge", "about": "These values are gathered from the members' own records, and the series may have further members that aren't given here. A pair of members is compared in the methods that have both. The methods disagree on it if two put it in opposite orders, each by more than any stated margin, and it's otherwise too close to tell if one is within that margin. Signs are counted likewise. A percentage is null where the mean size is within the margin. Agreement between methods doesn't show that they're right.", "quantities": [{"quantity": "adsorption energy, in eV", "methods_and_checks": ["Plane-wave PAW DFT, with one adsorbate in a periodic slab's cell. A learned potential proposed the poses, r²SCAN+rVV10 relaxed the best, and the other functionals took its lowest structure, which they relaxed again on metals and left as it was elsewhere, so another form may be lower in them. Each value is for the lowest structure found in which the adsorbate stays whole, counted from the clean slab and the free adsorbate, and is negative for binding. A member that reacted in every start, or in effect in its lowest structure, is missing. Reactions weren't searched for and no barrier was calculated, so a member with no remark on a lower product may be only metastable too. Members can also differ in their cell, as each one's coverage shows, and unlike surfaces in their slab's thickness and in how fully they're ended."], "members": [{"member": "Si(100)-(2×1), with one OH and one H on each dimer, and every OH on the same side of the row", "note": "0.8 per nm²; no bond to the surface; counted from a metastable form of the clean slab; the search also met a lower product of a reaction, at -0.88 eV in r²SCAN+rVV10; its class is unchecked against measurements", "r²SCAN+rVV10": -0.38, "rev-vdW-DF2": -0.36, "RPBE-D3": -0.27, "HSE06-D3": -0.52, "ωB97M-V": -0.52}, {"member": "Si₀.₅Ge₀.₅(100), with OH on each dimer's Si and H on its Ge, on alternate sides of the row", "note": "0.8 per nm²; no bond to the surface; the search also met a lower product of a reaction, at -0.84 eV in r²SCAN+rVV10; its class is unchecked against measurements", "r²SCAN+rVV10": -0.46, "rev-vdW-DF2": -0.42, "RPBE-D3": -0.37, "HSE06-D3": -0.58, "ωB97M-V": -0.57}, {"member": "Ge(100)-(2×1), with one OH and one H on each dimer, and every OH on the same side of the row", "note": "0.8 per nm²; no bond to the surface; the search also met a lower product of a reaction, at -1.47 eV in r²SCAN+rVV10; its class is unchecked against measurements", "r²SCAN+rVV10": -0.47, "rev-vdW-DF2": -0.43, "RPBE-D3": -0.35, "HSE06-D3": -0.55, "ωB97M-V": -0.57}], "agreement": {"margin": 0.05, "all methods": {"on_each_member's_sign": {"agree": 3, "disagree": 0}, "on_each_pair's_order": {"agree": 0, "disagree": 0, "too_close_to_tell": 3}}, "rev-vdW-DF2 against r²SCAN+rVV10": {"on_each_member's_sign": {"agree": 3, "disagree": 0}, "on_each_pair's_order": {"agree": 2, "disagree": 0, "too_close_to_tell": 1}, "mean_difference": 0.0333, "mean_absolute_difference_as_percent_of_the_mean_size": 7.6, "mean_absolute_difference_in_changes_between_members_as_percent_of_their_mean_size": 22.2}, "RPBE-D3 against r²SCAN+rVV10": {"on_each_member's_sign": {"agree": 3, "disagree": 0}, "on_each_pair's_order": {"agree": 2, "disagree": 0, "too_close_to_tell": 1}, "mean_difference": 0.107, "mean_absolute_difference_as_percent_of_the_mean_size": 24.4, "mean_absolute_difference_in_changes_between_members_as_percent_of_their_mean_size": 33.3}, "HSE06-D3 against r²SCAN+rVV10": {"on_each_member's_sign": {"agree": 3, "disagree": 0}, "on_each_pair's_order": {"agree": 1, "disagree": 0, "too_close_to_tell": 2}, "mean_difference": -0.113, "mean_absolute_difference_as_percent_of_the_mean_size": 26.0, "mean_absolute_difference_in_changes_between_members_as_percent_of_their_mean_size": 66.7}, "ωB97M-V against r²SCAN+rVV10": {"on_each_member's_sign": {"agree": 3, "disagree": 0}, "on_each_pair's_order": {"agree": 0, "disagree": 0, "too_close_to_tell": 3}, "mean_difference": -0.117, "mean_absolute_difference_as_percent_of_the_mean_size": 26.7, "mean_absolute_difference_in_changes_between_members_as_percent_of_their_mean_size": 44.4}}}]}